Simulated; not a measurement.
{"material": "P6/mmm LaCu₂(10-10) on F-43m ScNiBi(110)", "family": "metals on semiconductors and insulators", "design": {"substrate": "ScNiBi", "film": "LaCu2", "fit": 1}, "method": "One abrupt interface between two stoichiometric slabs in vacuum, at 0 K, with the film strained to the substrate. Indices are on the axes of each space group's standard setting. Each crystal was relaxed beforehand in r²SCAN+rVV10 in VASP. The learned potential PET-MAD ranked its faces and endings, and with D3 chose the arrangement, and but for magnetic metals and some other magnets set the film's thinning and inner displacements and each slab's far face, which DFT holds as they are. r²SCAN+rVV10 in our DFT code (PAW, 480 eV, dipole correction) relaxed up to 6 Å on each side of the interface, and the same atoms of each slab alone, for up to three pairs of endings. The values are those of the pair with the highest work of separation less the cost of its two cuts, which is the potential's less what the bare slabs gain in DFT. Band edges are those of the unstrained bulk crystals in HSE06, plus any spin–orbit shift from r²SCAN in VASP, lined up by the atoms' potentials in each slab's middle, and followed to the interface along any field there.", "check_against_measurements": {"summary": "The barriers were compared with published measurements on 249 pairs, whatever face was measured and with a pair's two barriers related by its measured gap, and were 0.45 eV off for electrons and 0.53 for holes (root mean square), with the largest misses on wide gaps. Their differences between two substrates under one metal beat predicting none, though for electrons only narrowly without the gaps of over 5 eV, but those between two metals on one substrate didn't: they were 0.44 eV off against 0.38, though 70% of those measured at 0.2 eV or more had the right sign. The works were compared with those of 62 pairs, mostly from liquid drops on ceramics or glass and then raised by 28% (the median by which the solid metals' calculated surface energies exceed their liquids' measured surface tensions), and were 0.76 J/m² too high on average, most of all on nitrides, SiC and diamond, and their differences were worse than predicting none (1.04 against 0.54 J/m²). The dipole is unchecked. Where two metals' barriers were calculated to differ by 0.65 eV or more, the measured difference was typically a third of that, so a ranking of metals is the calculation's, and may not hold in real contacts. The 25 electron barriers that were calculated at 0.6 eV or less, with 1.5 eV or more for holes, were 0.5 eV too low on average. About a fifth of the library was added after this comparison: most of its magnets, ordered alloys and semimetals, every crystal of over 24 atoms, and those with Pr, Nd or a noble gas. Eleven electron barriers with those metals, seven of them Cr's, were then 0.77 eV off, or 0.43 without Cr on BN, which was 2.2 eV too low. Three more were stopped unfinished.", "properties": {"electron barrier": {"bar": "missed, with an error in a change of substrate of 0.63 eV, against a bar of 0.40 and 1.31 for predicting no change", "least_change_taken_as_resolved": "0.65 eV"}, "hole barrier": {"bar": "missed, with an error in a change of substrate of 0.80 eV, against a bar of 0.40 and 1.71 for predicting no change", "least_change_taken_as_resolved": "0.8 eV"}}, "failed": {"a barrier's change between two metals on one substrate": "an error of 0.44 eV, against a bar of 0.40 and 0.38 for predicting no change", "work of separation": "an error in a change of 1.04 J/m², against a bar of 0.45 and 0.54 for predicting no change"}}, "known_limit": "Against measurements of liquid metals on crystals with a gap, this method's works of separation did worse than predicting no change. They are those of ideal, clean faces, and can be many times the measured ones, above all on diamond, SiC and nitrides. Our DFT code often warns that a k-mesh, which is shifted off Γ, lacks the crystal's symmetry. For 107 bulk crystals with that warning, the HSE06 gaps were within 0.1 eV of VASP's. Its effect on the slabs is untested.", "warnings": ["Spin–orbit coupling may close or invert ScNiBi's gap, which these edges don't allow for, so they may be out by a few tenths of an eV.", "Nothing tests how far the two crystals would react in time, or whether this interface could be grown. Other faces, endings or oxygen contents can give very different values."], "caution": "Some of these results are doubtful; see the notes after them.", "substrate": {"formula": "ScNiBi", "space_group": "F-43m", "lattice_lengths_A": [6.195, 6.195, 6.195], "face": "(110)", "cells_in_the_ending": 1, "outer_planes_before_relaxing": "ScNiBi, ScNiBi at 2.2 Å", "on_the_relaxed_bare_face": "each element's outermost atom lies at a depth of 0.0 Å for Bi, 0.3 Å for Sc and 0.4 Å for Ni", "hse06_gap_eV": 0.2, "r2scan_rvv10_gap_without_spin_orbit_coupling_eV": 0.26, "spin_orbit_coupling_included": true, "bare_ionisation_energy_eV": 3.84, "bare_electron_affinity_eV": 3.63}, "film": {"formula": "LaCu2", "space_group": "P6/mmm", "lattice_lengths_A": [4.283, 4.283, 3.848], "face": "(10-10)", "cells_in_the_ending": 1, "outer_planes_before_relaxing": "Cu, Cu at 1.2 Å, La at 2.5 Å", "on_the_relaxed_bare_face": "each element's outermost atom lies at a depth of 0.0 Å for Cu and 1.7 Å for La", "note": "The lattice lengths are the unstrained crystal's, and the bare levels the strained film's.", "bare_work_function_eV": 4.02}, "fit": "5 cells of LaCu₂(10-10) on 3 of ScNiBi(110), with [1-210] along [1-10], in 81.4 Å² and 159 atoms; the film is strained by +2.3% and −3.4% in the plane and +0.3% along its normal", "values": {"electron_barrier_eV": 0.24, "hole_barrier_eV": -0.03, "work_of_separation_J_per_m2": 2.36, "shortest_distance_across_A": 2.33, "interface_dipole_eV": 0.16}, "standard_errors": {"electron_barrier_eV": 0.2, "hole_barrier_eV": 0.2, "interface_dipole_eV": 0.2}, "definitions": {"electron_barrier_eV": "The substrate's conduction edge less the Fermi level.", "hole_barrier_eV": "The Fermi level less the substrate's valence edge.", "work_of_separation_J_per_m2": "The energy to part the interface into two relaxed slabs, with the film still strained.", "shortest_distance_across_A": "The shortest distance between an atom of the substrate and one of the film.", "interface_dipole_eV": "How far joining raises the film's levels against the substrate's, from where a common vacuum level puts them.", "standard_errors": "Rough allowances for tied endings, a field in a slab, charge in r²SCAN's bands or a semimetal's gap on the k-mesh. They aren't statistical, and leave out the method's own error."}, "search": ["the learned potential PET-MAD, with D3's dispersion, relaxed 30 placings of 3 pairs of endings, and has a work of separation of 2.58 J/m² for this one", "ScNiBi ends, before relaxing and in one cell of its face, in ScNiBi, ScNiBi at 2.2 Å", "LaCu₂ ends, before relaxing and in one cell of its face, in Cu, Cu at 1.2 Å, La at 2.5 Å"], "other_endings": ["in the same DFT with LaCu₂ ending in Cu, La at 1.2 Å, Cu at 2.5 Å, which ranks 0.15 J/m² behind: electron barrier 0.23 eV, hole barrier −0.02 eV, dipole +0.01 eV and work of separation 2.18 J/m², with a bare work function of 3.87 eV for LaCu₂ and Cu–Ni nearest across (its joined cell's furthest atom, of Cu, moved 0.78 Å; less sure, for charge in r²SCAN's own bands and a negative barrier)", "in the same DFT with LaCu₂ ending in La, Cu at 1.2 Å, Cu at 2.5 Å, which ranks 0.59 J/m² behind: electron barrier 0.25 eV, hole barrier −0.05 eV, dipole −1.04 eV and work of separation 1.86 J/m², with a bare work function of 2.84 eV for LaCu₂ and La–Ni nearest across (its joined cell's furthest atom, of La, moved 0.42 Å; less sure, for charge in r²SCAN's own bands and a negative barrier)"], "bonding": "shortest distance across 2.33 Å (Cu–Ni, the film's atom first); contacts within 1.17 times their covalent radii and 0.7 Å of both atoms' shortest: Cu–Ni 6.1 per nm² at 2.33–2.86 Å, Cu–Bi 9.8 per nm² at 2.65–3.18 Å, Cu–Sc 16.0 per nm² at 2.69–3.24 Å, La–Bi 2.5 per nm² at 3.74–3.75 Å", "structure": {"cell_A": [[4.381, 0.0, 0.0], [0.0, 18.586, 0.0], [0.0, 0.0, 50.4]], "symbols": "Sc Ni Bi Sc Ni Bi Sc Ni Bi Sc Ni Bi Sc Ni Bi Sc Ni Bi Sc Ni Bi Sc Ni Bi Sc Ni Bi Sc Ni Bi Sc Ni Bi Sc Ni Bi Sc Ni Bi Sc Ni Bi Sc Ni Bi Sc Ni Bi Sc Ni Bi Sc Ni Bi Sc Ni Bi Sc Ni Bi Sc Ni Bi Sc Ni Bi Sc Ni Bi Sc Ni Bi Sc Ni Bi Sc Ni Bi Sc Ni Bi Sc Ni Bi Sc Ni Bi Sc Ni Bi Sc Ni Bi Sc Ni Bi Sc Ni Bi La Cu Cu La Cu Cu La Cu Cu La Cu Cu La Cu Cu La Cu Cu La Cu Cu La Cu Cu La Cu Cu La Cu Cu La Cu Cu La Cu Cu La Cu Cu La Cu Cu La Cu Cu La Cu Cu La Cu Cu La Cu Cu La Cu Cu La Cu Cu", "substrate_atoms": 99, "positions_from_the_learned_potential_A": [[4.38, 0.11, 7.2], [2.19, 1.65, 7.27], [0.0, 3.16, 6.89], [2.19, 3.09, 9.21], [0.0, 4.64, 9.26], [2.19, 18.57, 9.29], [0.0, 0.0, 11.46], [2.19, 1.55, 11.46], [0.0, 3.1, 11.45], [2.19, 3.1, 13.63], [0.0, 4.65, 13.63], [2.19, 0.0, 13.63], [4.38, 0.0, 15.82], [2.19, 1.55, 15.82], [0.0, 3.1, 15.82], [2.19, 3.1, 18.01], [4.38, 4.65, 18.01], [2.19, 0.0, 18.01], [0.0, 0.0, 20.2], [2.19, 1.55, 20.2], [4.38, 3.1, 20.2], [2.19, 3.1, 22.39], [0.0, 4.65, 22.39], [2.19, 0.0, 22.39], [0.0, 0.01, 24.55], [2.19, 1.56, 24.56], [0.0, 3.11, 24.58], [2.19, 3.11, 26.76], [4.38, 4.65, 26.76], [2.19, 0.01, 26.74], [4.38, 18.48, 28.93], [2.19, 1.5, 28.95], [4.38, 2.99, 28.95], [4.38, 6.3, 7.2], [2.19, 7.84, 7.27], [0.0, 9.36, 6.89], [2.19, 9.29, 9.21], [0.0, 10.83, 9.26], [2.19, 6.18, 9.29], [0.0, 6.2, 11.46], [2.19, 7.75, 11.46], [0.0, 9.29, 11.45], [2.19, 9.29, 13.63], [0.0, 10.84, 13.63], [2.19, 6.2, 13.63], [4.38, 6.2, 15.82], [2.19, 7.74, 15.82], [0.0, 9.29, 15.82], [2.19, 9.29, 18.01], [4.38, 10.84, 18.01], [2.19, 6.2, 18.01], [0.0, 6.2, 20.2], [2.19, 7.74, 20.2], [4.38, 9.29, 20.2], [2.19, 9.29, 22.39], [0.0, 10.84, 22.39], [2.19, 6.2, 22.39], [4.38, 6.2, 24.6], [2.19, 7.74, 24.58], [4.38, 9.28, 24.59], [2.19, 9.31, 26.84], [4.38, 10.83, 26.75], [2.19, 6.23, 26.81], [4.38, 6.25, 28.96], [2.19, 7.92, 28.94], [4.38, 9.42, 29.16], [4.38, 12.5, 7.2], [2.19, 14.04, 7.27], [0.0, 15.55, 6.89], [2.19, 15.48, 9.21], [0.0, 17.03, 9.26], [2.19, 12.37, 9.29], [0.0, 12.39, 11.46], [2.19, 13.94, 11.46], [0.0, 15.49, 11.45], [2.19, 15.49, 13.63], [0.0, 17.04, 13.63], [2.19, 12.39, 13.63], [4.38, 12.39, 15.82], [2.19, 13.94, 15.82], [0.0, 15.49, 15.82], [2.19, 15.49, 18.01], [4.38, 17.04, 18.01], [2.19, 12.39, 18.01], [0.0, 12.39, 20.2], [2.19, 13.94, 20.2], [4.38, 15.49, 20.2], [2.19, 15.49, 22.39], [0.0, 17.04, 22.39], [2.19, 12.39, 22.39], [0.0, 12.37, 24.56], [2.19, 13.94, 24.55], [4.38, 15.48, 24.54], [2.19, 15.49, 26.72], [0.0, 17.05, 26.66], [2.19, 12.38, 26.72], [4.38, 12.47, 28.84], [2.19, 13.87, 28.92], [4.38, 15.45, 28.81], [4.37, 2.35, 43.51], [2.18, 4.2, 42.55], [4.37, 4.21, 41.29], [2.17, 2.34, 40.01], [4.37, 4.21, 38.8], [2.18, 4.21, 37.57], [4.37, 2.35, 36.32], [2.18, 3.7, 35.01], [4.37, 3.73, 33.65], [2.18, 2.35, 31.96], [0.0, 4.75, 31.27], [2.19, 4.26, 29.79], [4.37, 6.06, 43.51], [2.18, 7.92, 42.55], [4.37, 7.92, 41.29], [2.17, 6.06, 40.01], [4.37, 7.92, 38.8], [2.18, 7.92, 37.57], [4.37, 6.07, 36.32], [2.18, 8.19, 35.07], [4.37, 8.13, 33.83], [2.18, 5.91, 33.27], [4.37, 7.3, 31.47], [2.18, 6.37, 30.68], [4.37, 9.78, 43.51], [2.18, 11.64, 42.55], [4.37, 11.64, 41.29], [2.17, 9.78, 40.01], [4.37, 11.64, 38.8], [2.18, 11.64, 37.57], [4.37, 9.78, 36.32], [2.18, 11.48, 34.96], [4.36, 11.37, 33.73], [2.18, 9.45, 32.12], [4.37, 11.43, 31.31], [2.18, 11.81, 30.26], [4.37, 13.5, 43.51], [2.18, 15.35, 42.55], [4.37, 15.36, 41.29], [2.17, 13.5, 40.01], [4.37, 15.36, 38.8], [2.18, 15.36, 37.57], [4.37, 13.5, 36.32], [2.18, 15.16, 35.11], [4.37, 15.27, 33.82], [2.18, 13.49, 32.5], [4.38, 16.14, 31.46], [2.19, 15.81, 30.41], [4.37, 17.21, 43.51], [2.18, 0.49, 42.55], [4.37, 0.49, 41.29], [2.17, 17.21, 40.01], [4.37, 0.49, 38.8], [2.18, 0.49, 37.57], [4.37, 17.22, 36.32], [2.18, 0.95, 35.03], [4.37, 1.03, 33.79], [2.18, 17.31, 33.23], [4.37, 0.06, 31.58], [2.18, 18.22, 30.52]], "relaxed_positions_A": [[4.38, 0.11, 7.2], [2.19, 1.65, 7.27], [0.0, 3.16, 6.89], [2.19, 3.09, 9.21], [0.0, 4.64, 9.26], [2.19, 18.57, 9.29], [0.0, 0.0, 11.46], [2.19, 1.55, 11.46], [0.0, 3.1, 11.45], [2.19, 3.1, 13.63], [0.0, 4.65, 13.63], [2.19, 0.0, 13.63], [4.38, 0.0, 15.82], [2.19, 1.55, 15.82], [0.0, 3.1, 15.82], [2.19, 3.1, 18.01], [4.38, 4.65, 18.01], [2.19, 0.0, 18.01], [0.0, 0.0, 20.2], [2.19, 1.55, 20.2], [4.38, 3.1, 20.2], [2.19, 3.1, 22.39], [0.0, 4.65, 22.39], [2.19, 0.0, 22.39], [-0.0, 0.01, 24.57], [2.19, 1.56, 24.58], [-0.0, 3.1, 24.58], [2.19, 3.1, 26.77], [4.38, 4.64, 26.79], [2.19, -0.01, 26.76], [4.38, 18.5, 28.98], [2.19, 1.48, 29.0], [4.38, 2.99, 28.96], [4.38, 6.3, 7.2], [2.19, 7.84, 7.27], [0.0, 9.36, 6.89], [2.19, 9.29, 9.21], [0.0, 10.83, 9.26], [2.19, 6.18, 9.29], [0.0, 6.2, 11.46], [2.19, 7.75, 11.46], [0.0, 9.29, 11.45], [2.19, 9.29, 13.63], [0.0, 10.84, 13.63], [2.19, 6.2, 13.63], [4.38, 6.2, 15.82], [2.19, 7.74, 15.82], [0.0, 9.29, 15.82], [2.19, 9.29, 18.01], [4.38, 10.84, 18.01], [2.19, 6.2, 18.01], [0.0, 6.2, 20.2], [2.19, 7.74, 20.2], [4.38, 9.29, 20.2], [2.19, 9.29, 22.39], [0.0, 10.84, 22.39], [2.19, 6.2, 22.39], [4.38, 6.2, 24.61], [2.19, 7.73, 24.59], [4.38, 9.28, 24.6], [2.19, 9.32, 26.83], [4.38, 10.85, 26.75], [2.19, 6.21, 26.81], [4.38, 6.24, 29.0], [2.19, 7.87, 28.94], [4.38, 9.4, 29.13], [4.38, 12.5, 7.2], [2.19, 14.04, 7.27], [0.0, 15.55, 6.89], [2.19, 15.48, 9.21], [0.0, 17.03, 9.26], [2.19, 12.37, 9.29], [0.0, 12.39, 11.46], [2.19, 13.94, 11.46], [0.0, 15.49, 11.45], [2.19, 15.49, 13.63], [0.0, 17.04, 13.63], [2.19, 12.39, 13.63], [4.38, 12.39, 15.82], [2.19, 13.94, 15.82], [0.0, 15.49, 15.82], [2.19, 15.49, 18.01], [4.38, 17.04, 18.01], [2.19, 12.39, 18.01], [0.0, 12.39, 20.2], [2.19, 13.94, 20.2], [4.38, 15.49, 20.2], [2.19, 15.49, 22.39], [0.0, 17.04, 22.39], [2.19, 12.39, 22.39], [-0.0, 12.38, 24.57], [2.19, 13.94, 24.55], [4.38, 15.48, 24.55], [2.19, 15.49, 26.71], [-0.0, 17.04, 26.71], [2.19, 12.38, 26.72], [4.38, 12.46, 28.87], [2.19, 13.89, 28.93], [4.38, 15.45, 28.86], [4.37, 2.38, 43.63], [2.18, 4.24, 42.67], [4.38, 4.24, 41.4], [2.18, 2.38, 40.12], [4.37, 4.24, 38.91], [2.18, 4.24, 37.68], [4.38, 2.38, 36.44], [2.19, 3.72, 35.11], [4.38, 3.78, 33.77], [2.19, 2.39, 32.06], [0.0, 4.75, 31.34], [2.19, 4.22, 29.81], [4.37, 6.1, 43.63], [2.18, 7.95, 42.67], [4.38, 7.96, 41.4], [2.18, 6.09, 40.12], [4.37, 7.96, 38.91], [2.18, 7.96, 37.68], [4.38, 6.1, 36.44], [2.18, 8.22, 35.17], [4.38, 8.13, 33.91], [2.19, 5.92, 33.32], [4.37, 7.3, 31.53], [2.18, 6.36, 30.71], [4.37, 9.81, 43.63], [2.18, 11.67, 42.67], [4.38, 11.67, 41.4], [2.18, 9.81, 40.12], [4.37, 11.68, 38.91], [2.18, 11.67, 37.68], [4.38, 9.82, 36.44], [2.18, 11.5, 35.04], [4.38, 11.42, 33.82], [2.18, 9.48, 32.16], [4.38, 11.46, 31.38], [2.19, 11.86, 30.33], [4.37, 13.53, 43.63], [2.18, 15.39, 42.67], [4.38, 15.39, 41.4], [2.18, 13.53, 40.12], [4.37, 15.39, 38.91], [2.18, 15.39, 37.68], [4.38, 13.53, 36.44], [2.19, 15.21, 35.23], [4.38, 15.33, 33.92], [2.19, 13.53, 32.59], [4.38, 16.15, 31.52], [2.19, 15.8, 30.47], [4.37, 17.25, 43.63], [2.18, 0.52, 42.67], [4.38, 0.52, 41.4], [2.18, 17.25, 40.12], [4.37, 0.52, 38.91], [2.18, 0.52, 37.68], [4.38, 17.25, 36.44], [2.18, 1.01, 35.14], [4.38, 1.05, 33.9], [2.19, 17.34, 33.31], [4.38, 0.09, 31.67], [2.19, 18.23, 30.59]], "largest_force_eV_per_A": 0.078}, "notes_on_the_results": {"warnings": ["The Fermi level has reached r²SCAN's own valence band, whose carriers hold it back, so the barriers are less sure. The edges are read just behind the relaxed atoms.", "A negative barrier's size isn't reliable, since the edges were corrected after the charge had settled, and the k-mesh misses the band's extremum. It means that there is little or no barrier, and that the other is about the gap.", "The joined cell has rearranged, moving an atom of Cu in LaCu₂ by 1.7 Å, and another search could end elsewhere.", "Alone, the slab of LaCu₂ has rearranged, moving an atom of Cu by 1.5 Å. Its bare levels are that slab's, and the work is measured against it."]}, "run_times": ["structure search with the learned potential PET-MAD and D3 (159 atoms): 254 s on 16 vCPUs (AMD EPYC).", "r²SCAN+rVV10 potentials and edges of a bulk crystal in our DFT code (3 atoms): 10 s on 16 vCPUs (AMD EPYC).", "HSE06 band edges of a bulk crystal in our DFT code (3 atoms): 7 s on 16 vCPUs (AMD EPYC).", "r²SCAN+rVV10 relaxation of a slab in our DFT code, 7 runs (60 to 159 atoms): 65 to 2,529 s each on 16 vCPUs (Intel Xeon).", "r²SCAN+rVV10 single point of a slab in our DFT code (159 atoms): 3,343 s on 60 vCPUs (Intel Xeon).", "r²SCAN+rVV10 single point of a slab in our DFT code, 3 runs (60 to 99 atoms): 192 to 234 s each on 16 vCPUs (Intel Xeon).", "r²SCAN+rVV10 single point of a slab in our DFT code, 2 runs (159 atoms): 346 to 415 s each on 60 vCPUs (Intel Xeon).", "r²SCAN+rVV10 single point of a slab in our DFT code (60 atoms): 574 s on 16 vCPUs (Intel Xeon)."]}